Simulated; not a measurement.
{"material": "Pm-3m AuZn(110) on Cmc2₁ Ge₂ON₂(110)", "family": "metals on semiconductors and insulators", "design": {"substrate": "Ge2ON2", "film": "AuZn", "fit": 1}, "method": "One abrupt interface between two stoichiometric slabs in vacuum, at 0 K, with the film strained to the substrate. Indices are on the axes of each space group's standard setting. Each crystal was relaxed beforehand in r²SCAN+rVV10 in VASP. The learned potential PET-MAD ranked its faces and endings, and with D3 chose the arrangement, and but for magnetic metals and some other magnets set the film's thinning and inner displacements and each slab's far face, which DFT holds as they are. r²SCAN+rVV10 in our DFT code (PAW, 480 eV, dipole correction) relaxed up to 6 Å on each side of the interface, and the same atoms of each slab alone, for up to three pairs of endings. The values are those of the pair with the highest work of separation less the cost of its two cuts, which is the potential's less what the bare slabs gain in DFT. Band edges are those of the unstrained bulk crystals in HSE06, plus any spin–orbit shift from r²SCAN in VASP, lined up by the atoms' potentials in each slab's middle, and followed to the interface along any field there.", "check_against_measurements": {"summary": "The barriers were compared with published measurements on 249 pairs, whatever face was measured and with a pair's two barriers related by its measured gap, and were 0.45 eV off for electrons and 0.53 for holes (root mean square), with the largest misses on wide gaps. Their differences between two substrates under one metal beat predicting none, though for electrons only narrowly without the gaps of over 5 eV, but those between two metals on one substrate didn't: they were 0.44 eV off against 0.38, though 70% of those measured at 0.2 eV or more had the right sign. The works were compared with those of 62 pairs, mostly from liquid drops on ceramics or glass and then raised by 28% (the median by which the solid metals' calculated surface energies exceed their liquids' measured surface tensions), and were 0.76 J/m² too high on average, most of all on nitrides, SiC and diamond, and their differences were worse than predicting none (1.04 against 0.54 J/m²). The dipole is unchecked. Where two metals' barriers were calculated to differ by 0.65 eV or more, the measured difference was typically a third of that, so a ranking of metals is the calculation's, and may not hold in real contacts. The 25 electron barriers that were calculated at 0.6 eV or less, with 1.5 eV or more for holes, were 0.5 eV too low on average. About a fifth of the library was added after this comparison: most of its magnets, ordered alloys and semimetals, every crystal of over 24 atoms, and those with Pr, Nd or a noble gas. Eleven electron barriers with those metals, seven of them Cr's, were then 0.77 eV off, or 0.43 without Cr on BN, which was 2.2 eV too low. Three more were stopped unfinished.", "properties": {"electron barrier": {"bar": "missed, with an error in a change of substrate of 0.63 eV, against a bar of 0.40 and 1.31 for predicting no change", "least_change_taken_as_resolved": "0.65 eV"}, "hole barrier": {"bar": "missed, with an error in a change of substrate of 0.80 eV, against a bar of 0.40 and 1.71 for predicting no change", "least_change_taken_as_resolved": "0.8 eV"}}, "failed": {"a barrier's change between two metals on one substrate": "an error of 0.44 eV, against a bar of 0.40 and 0.38 for predicting no change", "work of separation": "an error in a change of 1.04 J/m², against a bar of 0.45 and 0.54 for predicting no change"}}, "warnings": ["Nothing tests how far the two crystals would react in time, or whether this interface could be grown. Other faces, endings or oxygen contents can give very different values."], "caution": "Some of these results are doubtful; see the notes after them.", "substrate": {"formula": "Ge2ON2", "space_group": "Cmc2_1", "lattice_lengths_A": [9.301, 5.747, 5.109], "face": "(110)", "cells_in_the_ending": 1, "outer_planes_before_relaxing": "GeN, O at 0.4 Å, GeN at 1.4 Å, GeN at 1.9 Å", "on_the_relaxed_bare_face": "each element's outermost atom lies at a depth of 0.0 Å for N, 0.4 Å for Ge and 0.4 Å for O", "hse06_gap_eV": 4.46, "r2scan_rvv10_gap_without_spin_orbit_coupling_eV": 3.38, "spin_orbit_coupling_included": true, "bare_ionisation_energy_eV": 7.93, "bare_electron_affinity_eV": 3.47}, "film": {"formula": "AuZn", "space_group": "Pm-3m", "lattice_lengths_A": [3.14, 3.14, 3.14], "face": "(110)", "cells_in_the_ending": 1, "outer_planes_before_relaxing": "AuZn, AuZn at 2.2 Å", "on_the_relaxed_bare_face": "each element's outermost atom lies at a depth of 0.0 Å for Zn and 0.1 Å for Au", "note": "The lattice lengths are the unstrained crystal's, and the bare levels the strained film's.", "bare_work_function_eV": 4.98}, "fit": "6 cells of AuZn(110) on 3 of Ge₂ON₂(110), with [1-11] along [1-10], in 83.8 Å² and 192 atoms; the film is strained by +0.5% and −0.4% in the plane and +0.2% along its normal", "values": {"electron_barrier_eV": 1.7, "hole_barrier_eV": 2.75, "work_of_separation_J_per_m2": 1.78, "shortest_distance_across_A": 1.95, "interface_dipole_eV": -0.2}, "standard_errors": {}, "definitions": {"electron_barrier_eV": "The substrate's conduction edge less the Fermi level.", "hole_barrier_eV": "The Fermi level less the substrate's valence edge.", "work_of_separation_J_per_m2": "The energy to part the interface into two relaxed slabs, with the film still strained.", "shortest_distance_across_A": "The shortest distance between an atom of the substrate and one of the film.", "interface_dipole_eV": "How far joining raises the film's levels against the substrate's, from where a common vacuum level puts them."}, "search": ["the learned potential PET-MAD, with D3's dispersion, relaxed 32 placings, and has a work of separation of 1.74 J/m² for this one", "Ge₂ON₂ ends, before relaxing and in one cell of its face, in GeN, O at 0.4 Å, GeN at 1.4 Å, GeN at 1.9 Å", "AuZn ends, before relaxing and in one cell of its face, in AuZn, AuZn at 2.2 Å"], "other_endings": [], "bonding": "shortest distance across 1.95 Å (Zn–N, the film's atom first); contacts within 1.17 times their covalent radii and 0.7 Å of both atoms' shortest: Zn–N 3.6 per nm² at 1.95–2.00 Å, Zn–O 3.6 per nm² at 2.10–2.19 Å, Zn–Ge 1.2 per nm² at 2.37 Å, Au–Ge 2.4 per nm² at 2.42–2.43 Å", "structure": {"cell_A": [[0.0, 5.467, 0.0], [-15.327, 0.0, 0.0], [0.0, 0.0, 44.8]], "symbols": "N Ge O N Ge Ge N O Ge N N Ge O N Ge Ge N O Ge N N Ge O N Ge Ge N O Ge N N Ge O N Ge Ge N O Ge N N Ge O N Ge Ge N O Ge N N Ge O N Ge Ge N O Ge N N Ge O N Ge Ge N O Ge N N Ge O N Ge Ge N O Ge N N Ge O N Ge Ge N O Ge N N Ge O N Ge Ge N O Ge N N Ge O N Ge Ge N O Ge N N Ge O N Ge Ge N O Ge N Au Zn Au Zn Au Zn Au Zn Au Zn Au Zn Au Zn Au Zn Au Zn Au Zn Au Zn Au Zn Au Zn Au Zn Au Zn Au Zn Au Zn Au Zn Au Zn Au Zn Au Zn Au Zn Au Zn Au Zn Au Zn Au Zn Au Zn Au Zn Au Zn Au Zn Au Zn Au Zn Au Zn Au Zn Au Zn Au Zn", "substrate_atoms": 120, "positions_from_the_learned_potential_A": [[-9.48, 2.43, 6.8], [-7.86, 2.77, 7.23], [-7.14, 4.34, 7.24], [-6.87, 1.56, 8.08], [-10.17, 1.74, 8.31], [-7.64, 5.45, 8.56], [-9.44, 0.11, 8.81], [-9.84, 2.78, 9.73], [-10.2, 4.46, 10.06], [-6.89, 4.81, 10.08], [-9.44, 4.81, 11.69], [-7.65, 5.13, 11.72], [-7.2, 1.32, 12.12], [-6.89, 4.02, 12.96], [-10.2, 4.19, 13.24], [-7.65, 2.42, 13.42], [-9.44, 2.59, 13.7], [-9.76, 5.3, 14.54], [-10.2, 1.48, 14.94], [-6.89, 1.81, 14.97], [-9.44, 1.79, 16.58], [-7.65, 2.11, 16.61], [-7.2, 3.77, 17.01], [-6.89, 1.0, 17.85], [-10.2, 1.17, 18.13], [-7.65, 4.87, 18.31], [-9.44, 5.04, 18.59], [-9.76, 2.27, 19.43], [-10.2, 3.93, 19.83], [-6.89, 4.24, 19.86], [-9.46, 4.26, 21.48], [-7.65, 4.59, 21.48], [-7.28, 0.8, 21.82], [-6.9, 3.49, 22.75], [-10.19, 3.6, 23.0], [-7.66, 1.85, 23.18], [-9.49, 1.98, 23.42], [-9.73, 4.65, 24.39], [-10.28, 0.93, 24.74], [-6.9, 1.26, 24.7], [-4.37, 2.43, 6.8], [-2.75, 2.77, 7.23], [-2.03, 4.34, 7.24], [-1.76, 1.56, 8.08], [-5.06, 1.74, 8.31], [-2.54, 5.45, 8.56], [-4.33, 0.11, 8.81], [-4.73, 2.78, 9.73], [-5.09, 4.46, 10.06], [-1.78, 4.81, 10.08], [-4.33, 4.81, 11.69], [-2.54, 5.13, 11.72], [-2.09, 1.32, 12.12], [-1.78, 4.02, 12.96], [-5.09, 4.19, 13.24], [-2.54, 2.42, 13.42], [-4.33, 2.59, 13.7], [-4.65, 5.3, 14.54], [-5.09, 1.48, 14.94], [-1.78, 1.81, 14.97], [-4.33, 1.79, 16.58], [-2.54, 2.11, 16.61], [-2.09, 3.77, 17.01], [-1.78, 1.0, 17.85], [-5.09, 1.17, 18.13], [-2.54, 4.87, 18.31], [-4.33, 5.04, 18.59], [-4.65, 2.27, 19.43], [-5.09, 3.93, 19.83], [-1.78, 4.27, 19.87], [-4.34, 4.3, 21.47], [-2.54, 4.62, 21.5], [-2.1, 0.8, 21.93], [-1.78, 3.53, 22.77], [-5.1, 3.64, 22.99], [-2.49, 1.9, 23.26], [-4.31, 2.04, 23.42], [-4.69, 4.73, 24.39], [-5.11, 1.04, 24.74], [-1.7, 1.44, 24.85], [-14.59, 2.43, 6.8], [-12.97, 2.77, 7.23], [-12.25, 4.34, 7.24], [-11.97, 1.56, 8.08], [-15.28, 1.74, 8.31], [-12.75, 5.45, 8.56], [-14.55, 0.11, 8.81], [-14.95, 2.78, 9.73], [-15.31, 4.46, 10.06], [-11.99, 4.81, 10.08], [-14.55, 4.81, 11.69], [-12.76, 5.13, 11.72], [-12.31, 1.32, 12.12], [-12.0, 4.02, 12.96], [-15.31, 4.19, 13.24], [-12.76, 2.42, 13.42], [-14.55, 2.59, 13.7], [-14.87, 5.3, 14.54], [-15.31, 1.48, 14.94], [-12.0, 1.81, 14.97], [-14.55, 1.79, 16.58], [-12.76, 2.11, 16.61], [-12.31, 3.77, 17.01], [-12.0, 1.0, 17.85], [-15.31, 1.17, 18.13], [-12.76, 4.87, 18.31], [-14.55, 5.04, 18.59], [-14.87, 2.27, 19.43], [-15.31, 3.93, 19.83], [-11.99, 4.21, 19.85], [-14.53, 4.27, 21.44], [-12.76, 4.63, 21.45], [-12.44, 0.88, 21.64], [-12.05, 3.57, 22.88], [-15.31, 3.65, 22.96], [-12.77, 1.82, 23.1], [-14.55, 2.06, 23.4], [-14.77, 4.81, 24.22], [-15.23, 1.07, 24.82], [-12.07, 0.91, 24.49], [-13.55, 0.39, 37.91], [-0.78, 4.94, 38.0], [-14.83, 4.03, 35.69], [-14.83, 1.3, 35.73], [-13.55, 0.39, 33.51], [-0.78, 4.94, 33.51], [-14.78, 4.08, 31.32], [-14.88, 1.38, 31.25], [-13.52, 0.4, 29.18], [-0.8, 4.75, 29.18], [-14.74, 4.08, 27.06], [-14.2, 1.43, 26.94], [-0.78, 2.21, 37.91], [-3.33, 1.3, 38.0], [-2.06, 0.39, 35.69], [-2.06, 3.12, 35.73], [-0.78, 2.21, 33.51], [-3.33, 1.3, 33.51], [-2.01, 0.38, 31.39], [-2.0, 3.1, 31.22], [-0.81, 1.97, 28.8], [-3.23, 0.85, 29.16], [-2.08, 5.22, 26.94], [-1.96, 2.66, 26.39], [-5.89, 0.39, 37.91], [-8.44, 4.94, 38.0], [-7.16, 4.03, 35.69], [-7.16, 1.3, 35.73], [-5.89, 0.39, 33.51], [-8.44, 4.94, 33.51], [-7.12, 4.06, 31.21], [-7.18, 1.35, 31.36], [-5.89, 0.5, 29.21], [-8.46, 5.24, 29.12], [-7.13, 4.62, 27.0], [-7.27, 2.15, 26.39], [-3.33, 4.03, 37.91], [-5.89, 3.12, 38.0], [-4.61, 2.21, 35.69], [-4.61, 4.94, 35.73], [-3.33, 4.03, 33.51], [-5.89, 3.12, 33.51], [-4.59, 2.15, 31.31], [-4.51, 4.83, 31.21], [-3.32, 3.54, 28.93], [-5.89, 3.21, 28.88], [-4.49, 1.66, 27.03], [-4.52, 4.25, 26.42], [-8.44, 2.21, 37.91], [-11.0, 1.3, 38.0], [-9.72, 0.39, 35.69], [-9.72, 3.12, 35.73], [-8.44, 2.21, 33.51], [-11.0, 1.3, 33.51], [-9.75, 0.49, 31.34], [-9.78, 3.24, 31.28], [-8.42, 2.44, 29.19], [-11.14, 1.69, 29.08], [-9.63, 1.21, 27.06], [-9.6, 3.95, 26.4], [-11.0, 4.03, 37.91], [-13.55, 3.12, 38.0], [-12.27, 2.21, 35.69], [-12.27, 4.94, 35.73], [-11.0, 4.03, 33.51], [-13.55, 3.12, 33.51], [-12.3, 2.16, 31.39], [-12.23, 4.89, 31.3], [-10.91, 4.46, 28.98], [-13.47, 3.13, 29.15], [-12.07, 3.13, 26.81], [-12.8, 4.58, 24.86]], "relaxed_positions_A": [[-9.48, 2.43, 6.8], [-7.86, 2.77, 7.23], [-7.14, 4.34, 7.24], [-6.87, 1.56, 8.08], [-10.17, 1.74, 8.31], [-7.64, 5.45, 8.56], [-9.44, 0.11, 8.81], [-9.84, 2.78, 9.73], [-10.2, 4.46, 10.06], [-6.89, 4.81, 10.08], [-9.44, 4.81, 11.69], [-7.65, 5.13, 11.72], [-7.2, 1.32, 12.12], [-6.89, 4.02, 12.96], [-10.2, 4.19, 13.24], [-7.65, 2.42, 13.42], [-9.44, 2.59, 13.7], [-9.76, 5.3, 14.54], [-10.2, 1.48, 14.94], [-6.89, 1.81, 14.97], [-9.44, 1.79, 16.58], [-7.65, 2.11, 16.61], [-7.2, 3.77, 17.01], [-6.89, 1.0, 17.85], [-10.2, 1.17, 18.13], [-7.65, 4.87, 18.31], [-9.44, 5.04, 18.59], [-9.76, 2.27, 19.43], [-10.2, 3.93, 19.83], [-6.89, 4.25, 19.85], [-9.46, 4.25, 21.48], [-7.65, 4.58, 21.49], [-7.27, 0.79, 21.83], [-6.9, 3.47, 22.74], [-10.19, 3.58, 23.01], [-7.67, 1.84, 23.19], [-9.49, 1.96, 23.42], [-9.72, 4.63, 24.38], [-10.28, 0.9, 24.75], [-6.91, 1.27, 24.72], [-4.37, 2.43, 6.8], [-2.75, 2.77, 7.23], [-2.03, 4.34, 7.24], [-1.76, 1.56, 8.08], [-5.06, 1.74, 8.31], [-2.54, 5.45, 8.56], [-4.33, 0.11, 8.81], [-4.73, 2.78, 9.73], [-5.09, 4.46, 10.06], [-1.78, 4.81, 10.08], [-4.33, 4.81, 11.69], [-2.54, 5.13, 11.72], [-2.09, 1.32, 12.12], [-1.78, 4.02, 12.96], [-5.09, 4.19, 13.24], [-2.54, 2.42, 13.42], [-4.33, 2.59, 13.7], [-4.65, 5.3, 14.54], [-5.09, 1.48, 14.94], [-1.78, 1.81, 14.97], [-4.33, 1.79, 16.58], [-2.54, 2.11, 16.61], [-2.09, 3.77, 17.01], [-1.78, 1.0, 17.85], [-5.09, 1.17, 18.13], [-2.54, 4.87, 18.31], [-4.33, 5.04, 18.59], [-4.65, 2.27, 19.43], [-5.09, 3.93, 19.83], [-1.78, 4.28, 19.87], [-4.34, 4.28, 21.48], [-2.54, 4.61, 21.51], [-2.08, 0.77, 21.97], [-1.78, 3.51, 22.77], [-5.1, 3.61, 23.0], [-2.49, 1.89, 23.28], [-4.32, 2.02, 23.43], [-4.68, 4.71, 24.39], [-5.11, 1.02, 24.76], [-1.7, 1.46, 24.88], [-14.59, 2.43, 6.8], [-12.97, 2.77, 7.23], [-12.25, 4.34, 7.24], [-11.97, 1.56, 8.08], [-15.28, 1.74, 8.31], [-12.75, 5.45, 8.56], [-14.55, 0.11, 8.81], [-14.95, 2.78, 9.73], [-15.31, 4.46, 10.06], [-11.99, 4.81, 10.08], [-14.55, 4.81, 11.69], [-12.76, 5.13, 11.72], [-12.31, 1.32, 12.12], [-12.0, 4.02, 12.96], [-15.31, 4.19, 13.24], [-12.76, 2.42, 13.42], [-14.55, 2.59, 13.7], [-14.87, 5.3, 14.54], [-15.31, 1.48, 14.94], [-12.0, 1.81, 14.97], [-14.55, 1.79, 16.58], [-12.76, 2.11, 16.61], [-12.31, 3.77, 17.01], [-12.0, 1.0, 17.85], [-15.31, 1.17, 18.13], [-12.76, 4.87, 18.31], [-14.55, 5.04, 18.59], [-14.87, 2.27, 19.43], [-15.31, 3.93, 19.83], [-12.0, 4.21, 19.85], [-14.54, 4.26, 21.44], [-12.76, 4.61, 21.46], [-12.44, 0.86, 21.64], [-12.04, 3.54, 22.86], [-15.31, 3.64, 22.96], [-12.77, 1.81, 23.11], [-14.55, 2.06, 23.4], [-14.78, 4.82, 24.22], [-15.22, 1.07, 24.83], [-12.08, 0.89, 24.5], [-13.53, 0.4, 37.91], [-0.75, 4.96, 37.99], [-14.81, 4.05, 35.69], [-14.8, 1.32, 35.72], [-13.53, 0.4, 33.51], [-0.75, 4.96, 33.51], [-14.78, 4.07, 31.32], [-14.86, 1.38, 31.27], [-13.52, 0.4, 29.18], [-0.79, 4.74, 29.17], [-14.73, 4.06, 27.06], [-14.19, 1.41, 26.94], [-0.76, 2.23, 37.91], [-3.31, 1.31, 37.99], [-2.03, 0.4, 35.69], [-2.03, 3.14, 35.72], [-0.75, 2.23, 33.51], [-3.31, 1.32, 33.51], [-1.99, 0.41, 31.4], [-1.98, 3.12, 31.2], [-0.79, 1.94, 28.8], [-3.23, 0.81, 29.18], [-2.06, 5.3, 26.94], [-1.99, 2.69, 26.43], [-5.86, 0.4, 37.91], [-8.42, 4.96, 37.99], [-7.14, 4.05, 35.69], [-7.14, 1.32, 35.72], [-5.86, 0.4, 33.51], [-8.42, 4.96, 33.51], [-7.1, 4.06, 31.18], [-7.16, 1.34, 31.39], [-5.89, 0.48, 29.22], [-8.46, 5.2, 29.13], [-7.1, 4.62, 26.99], [-7.32, 2.14, 26.4], [-3.31, 4.05, 37.91], [-5.86, 3.14, 37.99], [-4.59, 2.23, 35.69], [-4.59, 4.96, 35.72], [-3.31, 4.05, 33.51], [-5.86, 3.14, 33.51], [-4.56, 2.2, 31.28], [-4.49, 4.87, 31.23], [-3.27, 3.5, 28.87], [-5.87, 3.2, 28.87], [-4.5, 1.62, 27.03], [-4.47, 4.24, 26.45], [-8.42, 2.23, 37.91], [-10.97, 1.31, 37.99], [-9.7, 0.4, 35.69], [-9.7, 3.14, 35.72], [-8.42, 2.23, 33.51], [-10.97, 1.32, 33.51], [-9.75, 0.47, 31.34], [-9.77, 3.22, 31.28], [-8.38, 2.4, 29.19], [-11.12, 1.7, 29.08], [-9.61, 1.12, 27.07], [-9.6, 3.91, 26.44], [-10.97, 4.05, 37.91], [-13.53, 3.14, 37.99], [-12.25, 2.23, 35.69], [-12.25, 4.96, 35.72], [-10.97, 4.05, 33.51], [-13.53, 3.14, 33.51], [-12.3, 2.13, 31.38], [-12.23, 4.86, 31.3], [-10.92, 4.45, 28.97], [-13.46, 3.12, 29.16], [-12.06, 3.05, 26.82], [-12.82, 4.58, 24.94]], "largest_force_eV_per_A": 0.052}, "notes_on_the_results": {"known_limit": "Against measurements of liquid metals on crystals with a gap, this method's works of separation did worse than predicting no change. They are those of ideal, clean faces, and can be many times the measured ones, above all on diamond, SiC and nitrides. ", "warnings": ["The joined cell has rearranged, moving an atom of Zn in AuZn by 2.0 Å, and another search could end elsewhere.", "The crystals have begun to react or mix, and the values include that. These atoms have lost at least half of their shortest bonds to their own crystal, and are bonded to the other: 1 Zn of AuZn (from Au to N)."]}, "run_times": ["structure search with the learned potential PET-MAD and D3 (192 atoms): 463 s on 16 vCPUs (AMD EPYC).", "r²SCAN+rVV10 potentials and edges of a bulk crystal in our DFT code (10 atoms): 5 s on 16 vCPUs (AMD EPYC).", "HSE06 band edges of a bulk crystal in our DFT code (10 atoms): 33 s on 16 vCPUs (AMD EPYC).", "r²SCAN+rVV10 relaxation of a slab in our DFT code, 3 runs (72 to 192 atoms): 33 to 1,408 s each on 16 vCPUs (AMD EPYC, Intel Xeon).", "r²SCAN+rVV10 single point of a slab in our DFT code, 3 runs (72 to 192 atoms): 37 to 752 s each on 16 vCPUs (AMD EPYC, Intel Xeon)."]}